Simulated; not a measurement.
{"formula": "RbInP2S7", "space_group": "C2", "property": "effective masses", "method": {"name": "r²SCAN+rVV10 without spin–orbit coupling or phonons, as the bare bands' conductivity masses, averaged over each edge's carriers at 300 K", "program": "The DFT code and BoltzTraP2 26.3.1", "known_error": "In our tests against HSE06 with spin–orbit coupling, r²SCAN's mean masses were 8% off for the electrons of 12 semiconductors and 13% off for the holes of nine, which were mostly too light."}, "notes": ["A carrier's mass is the harmonic mean over directions.", "The distance to the next band is the least at one k-point, among the states within 0.1 eV of the edge.", "Coordinates of k are in the reciprocal axes of the conventional cell.", "The remaining notes are on the crystal's structure and ground state.", "The gap in r²SCAN+rVV10 is typically 20 to 30% too narrow, by our tests."], "caution": "Some of these results are doubtful; see the notes after them.", "structure": {"cell": {"a": 8.785, "b": 9.953, "c": 6.374, "beta": 97.76}, "sites": [["Rb", "2a", 0, 0, 0], ["In", "2b", 0, 0.6007, 0.5], ["P", "4c", 0.197, 0.2599, 0.5889], ["S", "2b", 0, 0.1336, 0.5], ["S", "4c", 0.1394, 0.4218, 0.753], ["S", "4c", 0.1717, 0.6395, 0.2026], ["S", "4c", 0.1994, 0.7884, 0.6704]], "relaxed_in": "r²SCAN+rVV10", "starting_structure": "a guess, made by putting other elements into another crystal's structure, and relaxing or resizing it with learned potentials"}, "values": {"electron_mass_mₑ": 1.9, "electron_masses_by_direction_mₑ": {"at 20° from the normal to the bc plane": 1.4, "along b": 1.6, "at 20° from c": 4.7}, "electron_density_of_states_mass_mₑ": 2.9, "effective_density_of_conduction_states_at_300_K_per_cm3": 1.2e+20, "conduction_bottom_at": "near k = (0.18, 0, −0.21)", "distance_to_the_next_conduction_band_eV": 0.44, "hole_mass_mₑ": 1.7, "hole_masses_by_direction_mₑ": {"along b": 0.92, "at 12° from the normal to the bc plane": 1.9, "at 12° from c": 8.4}, "hole_density_of_states_mass_mₑ": 2.8, "effective_density_of_valence_states_at_300_K_per_cm3": 1.2e+20, "valence_top_at": "Γ", "distance_to_the_next_valence_band_eV": 0.22}, "ground_state": {"method": "r²SCAN+rVV10", "program": "dft", "energy_above_hull_meV_per_atom": 0, "magnetic_order": "none"}, "notes_on_the_results": {"notes": ["HSE06 puts the valence top near k = (0.24, 0, −0.4), so the holes' masses may differ from these."]}, "run_times": {"this_property": ["r²SCAN+rVV10 single point with band energies, 5 runs (11 atoms, 36 k-points): from 7 s (bands at 63 k-points) to 42 s (bands at 320 k-points) on 16 vCPUs, summing to 1.8 min.", "r²SCAN+rVV10 single point with band energies (11 atoms, 36 k-points, bands at 1 k-point): 9 s on 4 vCPUs (Intel Xeon).", "BoltzTraP2, band interpolation and Boltzmann transport (11 atoms, 5 bands, 577 irreducible k-points): 7 s on 4 vCPUs (AMD EPYC).", "Together these used 30 vCPU-minutes."]}}